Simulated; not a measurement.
{"title": "Ordered monolayers of R–SH (R = undec-10-enyl) on bare W(110)", "method": "Plane-wave PAW DFT in VASP 6.6.1, at 0 K with no vibrations. rev-vdW-DF2 relaxed the structures, and r²SCAN+rVV10, optB88-vdW and BEEF-vdW are single points on those. The three vdW-DFs use VASP's recommended PAW datasets at 500 eV, and r²SCAN+rVV10 harder ones at 600 eV. The single points have real-space projectors, a dipole correction and on a metal a finer mesh of k-points than the relaxations. Smearing is Gaussian, of 0.15 eV on a metal and otherwise 0.03, and energies are extrapolated to none. At each density, rigid molecules with extended chains were packed from random starts, the learned potential PET-MAD-S with D3 relaxed and varied the best of those, and DFT relaxed the lowest few. The free molecule is the lowest of up to four conformers, with its chain extended.", "known_errors": "This kind of calculation missed our marks against measured monolayers, each of which was compared at its measured density, or else at the one with the lowest energy per molecule. For 33 layers the change of work function was off by 0.5 to 0.6 eV (69 to 87%, by the functional), mostly too negative, which is about as poor as guessing one value. Only 8 of those were measured from a clean face, and there rev-vdW-DF2 was off by 0.4 eV (56%). The tilts of 22 were off by 23° (109%), mostly too large. The thicknesses of 13 were off by 18%, and the densities of 18 by 19%, both mostly too small. The energies are unchecked. A second, harder search of 55 random layers found a packing over 0.1 eV lower for 3 of them, by up to 0.3 eV (16%). It moved their changes of work function, which depend strongly on the packing, by about 0.14 eV (12%) on average, and by up to 1.6 eV. Finer k-points moved 16 layers' energies by at most 0.02 eV (0.3% on average). The layer is a perfect crystal with at most three molecules in its cell, on a flat face. So small a cell can space the heads unevenly, which overstates a layer's crowding. A real layer has disordered chains, domains and pinholes, and may rebuild the face, as thiolates do on Cu, Ag and Au by binding adatoms. The search started from the stated form of the head, with acidic protons free to move, so another form may be lower. No barrier to forming the layer, or to its falling apart, was calculated. The energies leave out the entropy that a gas loses on binding, and any solvent, so they don't by themselves say which density forms. ", "face": {"name": "bare W(110)", "made": "The slab was cut from the bulk crystal, with 4 atomic layers. The lowest 2 are held at the bulk's places. It keeps the lattice constants of r²SCAN+rVV10, and was relaxed again in each layer's own cell."}, "molecule": {"formula": "C₁₁H₂₂S", "smiles": "SCCCCCCCCCC=C", "R": "undec-10-enyl"}, "equation": "R–SH → RS* + ½ H₂", "notation": "* marks what is on the face, and a negative energy is downhill from the clean face and the gas. A tilt is from the face's normal, and the thickness runs from the clean face's highest atom to each molecule's highest, both other than H, and is averaged over the cell's molecules. The change of work function is that of the vacuum level over the face, against that under the slab.", "layers": [{"molecules_per_nm²": 4.72, "area_per_molecule_Å²": 21.2, "molecules_in_the_cell": 1, "k_points": "9×10", "energy_of_the_equation_per_molecule_eV": {"rev-vdW-DF2": -3.24, "r²SCAN+rVV10": -3.44, "optB88-vdW": -3.5, "BEEF-vdW": -2.78}, "energy_per_area_in_rev-vdW-DF2_eV_per_nm²": -15.3, "change_of_work_function_eV": {"rev-vdW-DF2": -1.89, "r²SCAN+rVV10": -2.0, "optB88-vdW": -1.85, "BEEF-vdW": -1.78}, "work_function_of_the_clean_slab_eV": {"rev-vdW-DF2": 5.07, "r²SCAN+rVV10": 5.02, "optB88-vdW": 5.07, "BEEF-vdW": 5.07}, "tilt_of_each_tail_degrees": [34], "thickness_Å": 13.6, "gauche_bonds_within_the_cell's_tails": 0, "each_molecule's_bonds_to_the_face_Å": ["S–W 2.43, S–W 2.48, S–W 2.52, S–W 3.23"], "packings_relaxed_with_the_potential": 59, "DFT's_other_packings_above_it_eV_per_molecule": [0.07, 0.08]}, {"molecules_per_nm²": 4.04, "area_per_molecule_Å²": 24.7, "molecules_in_the_cell": 2, "k_points": "4×9", "energy_of_the_equation_per_molecule_eV": {"rev-vdW-DF2": -3.22, "r²SCAN+rVV10": -3.39, "optB88-vdW": -3.47, "BEEF-vdW": -2.77}, "energy_per_area_in_rev-vdW-DF2_eV_per_nm²": -13.0, "change_of_work_function_eV": {"rev-vdW-DF2": -1.76, "r²SCAN+rVV10": -1.87, "optB88-vdW": -1.72, "BEEF-vdW": -1.66}, "work_function_of_the_clean_slab_eV": {"rev-vdW-DF2": 5.12, "r²SCAN+rVV10": 5.02, "optB88-vdW": 5.07, "BEEF-vdW": 5.07}, "tilt_of_each_tail_degrees": [44, 46], "thickness_Å": 12.1, "gauche_bonds_within_the_cell's_tails": 0, "each_molecule's_bonds_to_the_face_Å": ["S–W 2.44, S–W 2.47, S–W 2.50, S–W 3.23", "S–W 2.46, S–W 2.48, S–W 2.49"], "packings_relaxed_with_the_potential": 78, "DFT's_other_packings_above_it_eV_per_molecule": [0.03, 0.08]}, {"molecules_per_nm²": 3.54, "area_per_molecule_Å²": 28.3, "molecules_in_the_cell": 1, "k_points": "8×8", "energy_of_the_equation_per_molecule_eV": {"rev-vdW-DF2": -3.32, "r²SCAN+rVV10": -3.47, "optB88-vdW": -3.57, "BEEF-vdW": -2.86}, "energy_per_area_in_rev-vdW-DF2_eV_per_nm²": -11.7, "change_of_work_function_eV": {"rev-vdW-DF2": -1.56, "r²SCAN+rVV10": -1.65, "optB88-vdW": -1.53, "BEEF-vdW": -1.46}, "work_function_of_the_clean_slab_eV": {"rev-vdW-DF2": 5.07, "r²SCAN+rVV10": 5.01, "optB88-vdW": 5.05, "BEEF-vdW": 5.05}, "tilt_of_each_tail_degrees": [51], "thickness_Å": 11.2, "gauche_bonds_within_the_cell's_tails": 0, "each_molecule's_bonds_to_the_face_Å": ["S–W 2.46, S–W 2.49, S–W 2.51"], "packings_relaxed_with_the_potential": 78, "DFT's_other_packings_above_it_eV_per_molecule": [0.07, 0.09]}], "between_the_densities": {"molecules_per_nm²_with_the_lowest_energy_per_molecule": {"rev-vdW-DF2": 3.54, "r²SCAN+rVV10": 3.54, "optB88-vdW": 3.54, "BEEF-vdW": 3.54}, "one_density_is_within_0.05_eV_of_the_lowest_in_every_method": true, "energy_of_each_added_molecule_eV": {"from 3.54 to 4.04 per nm²": {"rev-vdW-DF2": -2.5, "r²SCAN+rVV10": -2.9, "optB88-vdW": -2.8, "BEEF-vdW": -2.2}, "from 4.04 to 4.72 per nm²": {"rev-vdW-DF2": -3.4, "r²SCAN+rVV10": -3.7, "optB88-vdW": -3.7, "BEEF-vdW": -2.8}}, "note": "An added molecule's energy is a small difference between two layers, which magnifies their errors several times."}, "structure_of_one_layer": {"molecules_per_nm²": 4.72, "cell_Å": [[0.913, 5.162, 0.0], [-3.65, 2.581, 0.0], [0.0, 0.0, 42.0]], "atoms_Å": ["W -2.74 3.87 1.00 held", "W -1.83 5.16 3.24 held", "W -1.83 1.28 5.47", "W -0.90 2.56 7.68", "W 0.00 3.87 1.00 held", "W 0.00 0.00 3.24 held", "W -2.73 3.87 5.48", "W -1.80 5.16 7.71", "W -1.83 1.29 1.00 held", "W -0.91 2.58 3.24 held", "W 0.00 3.87 5.49", "W -3.62 2.59 7.68", "S -4.03 6.68 9.49", "C -4.79 6.94 11.19", "C -4.66 8.34 11.74", "C -5.16 8.39 13.19", "C -5.10 9.77 13.84", "C -5.58 9.76 15.29", "C -5.52 11.13 15.96", "C -5.99 11.11 17.42", "C -5.89 12.47 18.11", "C -6.32 12.44 19.58", "C -6.18 13.78 20.24", "C -5.39 14.03 21.29", "H -5.85 6.63 11.05", "H -4.29 6.19 11.83", "H -3.60 8.66 11.69", "H -5.22 9.05 11.10", "H -6.20 8.02 13.22", "H -4.57 7.68 13.80", "H -4.06 10.16 13.80", "H -5.71 10.49 13.25", "H -4.97 9.04 15.87", "H -6.62 9.37 15.33", "H -4.48 11.52 15.92", "H -6.14 11.85 15.39", "H -7.04 10.75 17.47", "H -5.39 10.37 17.99", "H -6.49 13.21 17.55", "H -4.84 12.83 18.05", "H -7.38 12.11 19.63", "H -5.73 11.69 20.13", "H -6.77 14.60 19.81", "H -4.79 13.24 21.76", "H -5.32 15.03 21.73"]}, "run_times": ["rev-vdW-DF2 relaxation of a molecule in VASP, with the learned potential PET-MAD-S choosing the steps, 4 runs (34 atoms): 273 to 756 s each on 32 vCPUs (AMD EPYC).", "single points of a molecule in VASP, in rev-vdW-DF2, optB88-vdW, BEEF-vdW (34 atoms): 406 s on 32 vCPUs (AMD EPYC).", "single points of a molecule in VASP, in r²SCAN+rVV10 (34 atoms): 473 s on 32 vCPUs (Intel Xeon).", "rev-vdW-DF2 relaxation of a molecule in VASP, with the learned potential PET-MAD-S choosing the steps (2 atoms): 160 s on 8 vCPUs (AMD EPYC).", "single points of a molecule in VASP, in rev-vdW-DF2, optB88-vdW, BEEF-vdW (2 atoms): 206 s on 8 vCPUs (AMD EPYC).", "single points of a molecule in VASP, in r²SCAN+rVV10 (2 atoms): 183 s on 8 vCPUs (AMD EPYC).", "search over packings with the learned potential PET-MAD-S and D3, 2 runs (45 to 49 atoms): 143 to 292 s each on 16 vCPUs (AMD EPYC).", "rev-vdW-DF2 relaxation in VASP, with the learned potential PET-MAD-S choosing the steps, 16 runs (12 to 49 atoms): 732 to 4,825 s each on 16 vCPUs (AMD EPYC, Intel Xeon).", "single points in VASP, in rev-vdW-DF2, optB88-vdW, BEEF-vdW, 11 runs (12 to 49 atoms): 2,171 to 5,491 s each on 16 vCPUs (AMD EPYC, Intel Xeon).", "single points in VASP, in r²SCAN+rVV10, 6 runs (12 to 94 atoms): 3,723 to 8,430 s each on 32 vCPUs (AMD EPYC, Intel Xeon).", "single points in VASP, in rev-vdW-DF2, with spin, 2 runs (45 to 49 atoms): 977 to 1,417 s each on 16 vCPUs (AMD EPYC, Intel Xeon).", "search over packings with the learned potential PET-MAD-S and D3 (94 atoms): 472 s on 32 vCPUs (AMD EPYC).", "rev-vdW-DF2 relaxation in VASP, with the learned potential PET-MAD-S choosing the steps, 3 runs (94 atoms): 2,490 to 5,188 s each on 32 vCPUs (AMD EPYC, Intel Xeon).", "single points in VASP, in rev-vdW-DF2, optB88-vdW, BEEF-vdW, 3 runs (94 atoms): 3,419 to 6,448 s each on 32 vCPUs (AMD EPYC, Intel Xeon).", "single points in VASP, in rev-vdW-DF2, with spin (94 atoms): 1,452 s on 32 vCPUs (AMD EPYC)."]}